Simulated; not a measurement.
{"property": "energy of slip along a plane", "host": "SiC", "host_structure": "4H", "slip": "slip by 1/3[-1 1 0 0] on (0 0 0 1), in the glide set", "condition": "2×10²⁰ free holes per cm³", "series": ["The slip by 1/3[-1 1 0 0] on (0 0 0 1), in the glide set in 4H-SiC, by free carriers"], "definition": "It's the generalised stacking-fault energy: the excess over the perfect crystal, for each unit of area, as the crystal above a plane slips on that below. Its highest value is the unstable fault energy, and isn't a dislocation's Peierls barrier. On the straight path the atoms and the cell relax only along the normal. No atom relaxes along the vector, and the plane keeps its smallest cell, so a lower route may exist. Where the plane has unlike gaps between its layers of atoms, the curve is for one of them, which the structure shows. The carriers have a uniform background of opposite charge in place of dopants, in the neutral crystal's lattice. The smearing weakens their binding, and a deep level can draw only on the carriers of this short cell.", "method": "r²SCAN, with plane waves and PAW, in a leaning periodic cell of 16 atoms with no vacuum, and one slip plane in its 20 Å. The learned potential PET-MAD mapped 77 shifts, up to 0.6 Å to either side of the straight path, in the unstrained neutral crystal. It found no route over 4% lower, and r²SCAN's top fell by under 2% when it was shaken and freed sideways. The plane waves faded out smoothly about a cutoff of 390 eV, with Gaussian smearing of 0.1 eV, and energies are taken to zero width. It was relaxed on 12×12×1 k-points, and its energy is on 26×26×2. The DFT code's search for lower electronic states ran on each final structure, and included magnetic ones. HSE06, PBEsol and LDA repeated the highest points and the end as single points on r²SCAN's structures, at 390, 390 and 390 eV. The structures were scaled by 1.000 for PBEsol and 0.994 for LDA, which brings the pure host to that functional's own volume. HSE06 took the coarser mesh, and its energies add r²SCAN's change from that to the finer one. There is no spin–orbit coupling, and no vibration or temperature. Neighbours are listed out to 2.30 Å, or to 1.22 times the nearest one's distance if that is more.", "known_errors": "The energy of slip hasn't been checked against measurements. Cells half as long again moved six curves' tops by 0.3% on average. A search on a wider grid, with about four times the points, found no lower unbroken path for any of 20 curves drawn at random. The effect of strain or of carriers hasn't been checked against measurements.", "geometry_r2SCAN": {"vector_in_the_printed_cells_ang": [0.0, -1.777, 0.0], "its_length_ang": 1.777, "gap_between_the_atomic_planes_ang": 0.624}, "straight_path": {"highest_energy_mJ_per_m2": {"r2SCAN": 2987, "HSE06": 3044, "PBEsol": 2878, "LDA": 2970}, "agreement": "The methods agree on the sign. They span 166, or 6% of their mean size.", "its_share_of_the_vector": 0.5, "steepest_slope_r2SCAN_GPa": 53.11, "curve_r2SCAN": {"share_of_the_vector": [0.1, 0.2, 0.3, 0.4, 0.5, 0.6, 0.7, 0.8, 0.9, 1.0], "energy_mJ_per_m2": [429, 1313, 2188, 2783, 2987, 2773, 2176, 1310, 440, 14.8], "restoring_stress_GPa": [42.07, 53.02, 43.01, 23.04, -0.35, -23.44, -42.78, -52.26, -41.49, 0.0], "expansion_along_the_normal_ang": [0.02, 0.05, 0.08, 0.11, 0.12, 0.11, 0.08, 0.05, 0.02, 0.0], "shortest_distance_across_the_plane_ang": ["C–Si 1.82", "C–Si 1.78", "C–Si 1.75", "C–Si 1.74", "C–Si 1.74", "C–Si 1.74", "C–Si 1.75", "C–Si 1.78", "C–Si 1.82", "C–Si 1.89"]}, "at_the_highest_point_r2SCAN": {"on_the_coarser_mesh_mJ_per_m2": 2989, "nearest_inequivalent_atoms": [{"element": "C", "height_ang": -2.89, "neighbours_ang": "4 Si at 1.885", "bader_charge_e": -2.88}, {"element": "Si", "height_ang": -2.27, "neighbours_ang": "1 C at 1.858, 3 C at 1.885", "bader_charge_e": 2.91}, {"element": "C", "height_ang": -0.41, "neighbours_ang": "2 Si at 1.741, 1 Si at 1.858", "bader_charge_e": -2.8}, {"element": "Si", "height_ang": 0.41, "neighbours_ang": "2 C at 1.741, 1 C at 1.862", "bader_charge_e": 2.81}, {"element": "C", "height_ang": 2.27, "neighbours_ang": "1 Si at 1.862, 3 Si at 1.886", "bader_charge_e": -2.91}, {"element": "Si", "height_ang": 2.9, "neighbours_ang": "4 C at 1.886", "bader_charge_e": 2.89}], "cell_ang": [[3.078, 0.0, 0.0], [1.539, 2.665, 0.0], [0.0, -0.888, 20.271]], "atoms_ang": ["Si 3.078 0.000 0.330", "C 3.078 0.000 2.211", "Si 1.539 0.888 2.848", "C 1.539 0.888 4.737", "Si 3.078 0.000 5.366", "C 3.078 0.000 7.251", "Si 3.078 1.777 7.879", "C 3.078 1.777 9.737", "Si 1.539 1.777 10.551", "C 1.539 1.777 12.413", "Si 1.539 0.000 13.046", "C 1.539 0.000 14.930", "Si 1.539 1.777 15.565", "C 1.539 1.777 17.444", "Si 3.078 0.888 18.083", "C 3.078 0.888 19.970"]}}, "energy_at_the_straight_path's_end_mJ_per_m2": {"r2SCAN": 14.8, "HSE06": 14.1, "PBEsol": 17.2, "LDA": 17.6}, "perfect_crystal_r2SCAN": {"space_group": "P6_3mc (186)", "unstrained_cell_to_which_the_indices_refer": {"a_ang": 3.078, "b_ang": 3.078, "c_ang": 10.076, "alpha": 90.0, "beta": 90.0, "gamma": 120.0}, "bulk_modulus_at_fixed_shape_and_sites_GPa": 227, "unstrained_gap_eV": 2.61, "atoms": [{"element": "Si", "neighbours_ang": "3 C at 1.883, 1 C at 1.888", "bader_charge_e": 2.9}, {"element": "C", "neighbours_ang": "4 Si at 1.886", "bader_charge_e": -2.89}, {"element": "Si", "neighbours_ang": "3 C at 1.886, 1 C at 1.894", "bader_charge_e": 2.89}, {"element": "C", "neighbours_ang": "3 Si at 1.883, 1 Si at 1.894", "bader_charge_e": -2.89}]}, "run_times": ["r²SCAN relaxation of the perfect crystal, in the DFT code (8 atoms): 12 s on 8 vCPUs (AMD EPYC).", "a search of paths of slip on the learned potential PET-MAD (16 atoms): 25 s on 16 vCPUs (Intel Xeon).", "r²SCAN single points of the perfect crystal, in the DFT code (16 atoms): 19 s on 8 vCPUs (AMD EPYC).", "r²SCAN relaxations and single points along a slip, in the DFT code, 2 runs (16 atoms): 63 to 323 s each on 16 vCPUs (AMD EPYC).", "HSE06 single points on r²SCAN's structures, in the DFT code (16 atoms): 23 s on one H200.", "PBEsol search for the perfect crystal's volume, in the DFT code (8 atoms): 4 s on 8 vCPUs (AMD EPYC).", "PBEsol single points on r²SCAN's structures, in the DFT code (16 atoms): 32 s on 16 vCPUs (AMD EPYC).", "LDA search for the perfect crystal's volume, in the DFT code (8 atoms): 5 s on 8 vCPUs (AMD EPYC).", "LDA single points on r²SCAN's structures, in the DFT code (16 atoms): 30 s on 16 vCPUs (AMD EPYC)."]}